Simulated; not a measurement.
{"reaction": "CrO2Cl2 + BH3 → CrH(O)2Cl + BH2Cl", "what": "Exchange of ligands in the gas: Cl on Cr changes places with H on the B of BH3.", "about": "One reaction of two uncharged molecules in the gas. The first is a precursor for atomic layer or chemical vapour deposition, a fragment of one or the product of its earlier exchanges, and the other a co-reactant, etchant, by-product or radical that it may meet. Such reactions run where doses overlap, and are only analogues of those on a surface. The reaction was listed by rule, so the same pair may react faster in another way, and its molecules may never have been made. Each is taken as a monomer, though some, such as BH3 and many of Al's, dimerise. Formulas show which atoms are joined, and no multiple bonds.", "method": {"program": "PySCF 2.15.1, in Gaussian basis sets with density fitting. Elements beyond Kr have scalar-relativistic core potentials, and lighter ones no relativity.", "search": "The learned potential OrbMol-v2 searched each molecule's shapes, conformers and spins. It sought the path from random guesses with the bonds half made, and by drawing the free molecules together, and followed each saddle down on both sides. Isomers of one complex are taken to interconvert freely.", "structures": "The lowest few forms of each molecule and the lowest path's saddles were relaxed in ωB97X-D3(BJ), in def2-TZVP with def2-SVP on C and H. So were that path's intermediates, and the reactants' complex and the deepest one where the potential binds them by over 34 kJ/mol, in one whole spin. That functional also gave the harmonic vibrations (by finite differences), the dipoles, the Mayer bond orders and the Hirshfeld charges, whose free atoms are spherical, spin-restricted Hartree–Fock ones.", "energies": "Single points on those structures in def2-TZVPD, with no counterpoise correction. ωB97M-V is the main method, and each molecule has the spin that is lowest in it. Open shells are unrestricted, and so is a singlet saddle, pair's complex or molecule with a partly filled d shell, where ωB97X-D3(BJ) finds that lower. Those states were tested for stability only in that functional, from which the others start. The d⁰ molecules of Cr, Ru and Os were tested too, unless a doubt says otherwise, but are taken as open shells only where all four functionals prefer that by 8 kJ/mol or more, since exact exchange favours it. Other singlet molecules are restricted and untested. r²SCAN has no exact exchange, and usually puts barriers too low. Spin–orbit coupling is left out, but for the levels of free O, OH and halogen atoms, which are from separate first-order PBE0 runs in our DFT code.", "CCSD(T)": "On restricted Hartree–Fock orbitals with a frozen core, in def2-TZVPP, plus MP2's change on going to def2-QZVPP. It isn't extrapolated to a complete basis. Transition metals' outer s and p shells, and the d shells of Ga to Br and In to I, are correlated in these valence bases with no counterpoise correction, which overbinds their saddles and complexes (by up to 26 kJ/mol, or 39%, in a few tests in MP2).", "thermal_terms": "Ideal gases at 1 bar, of rigid rotors with unscaled harmonic vibrations, each in one conformer. The entropy of modes under about 100 cm⁻¹ is damped by Grimme's formula. All the methods share these terms.", "rates": "Transition-state theory from the free reactants over each saddle, with Eckart's tunnelling. That is in series with their meeting, as hard spheres 5 Å across, and with the products' parting, by detailed balance with such a meeting (or for a single product, with its falling apart at kT/h). They're forward rates, in the limit of high pressure, with any complex in a steady state. An error of 10 kJ/mol changes one eightfold at 300 °C. The shared entropies' error can be tenfold too, and isn't in the spread."}, "known_errors": ["Against measurements on small molecules, ωB97M-V missed three of our five marks. Its reaction enthalpies are off by 7 kJ/mol on average (8%) in 27 cases with no transition metal, which passed, and by 20 (24%) in 14 with one, which missed. Its 16 rates of abstraction are off threefold on average, which passed. Its 12 other rates are off twentyfold, and their changes between like cases by 106%, which missed. The worst are its only two of transition metals: Ti(NMe2)4 with NH3 is ten million times too slow, for no known reason, and Fe(CO)4 with H2, which changes spin, 20,000 times too fast. Its 20 activation energies are off by 7 kJ/mol (42%), which missed. In that order CCSD(T), which lacks that Ti case, is off by 6%, 16%, elevenfold, eightfold and 21%. Four more cases have no calculated rate. Nearly all the rates are of silanes and germanes, and none is of Mo, W, Ru, Rh or Ir, nor of an exchange between centres, a silylation, an addition to an oxo or a transfer of O.", "In 47 random cases with a rate, most of them small, a separate search from other random starts gave one over ten times higher in 1 (2%), by 300,000 times, and over ten times lower in 2.", "DFT refines only the potential's lowest saddle for a stage, unless that fails. "], "molecules": {"CrO2Cl2": {"spin": "singlet", "reacting_bonds": ["Cr–Cl 2.11 Å, order 1.05"], "charges_e": ["Cr +0.70"], "dipole_D": 0.34, "symmetry_number": 2}, "BH3": {"spin": "singlet", "reacting_bonds": ["B–H 1.20 Å, order 0.98"], "charges_e": ["B +0.18"], "dipole_D": 0.0, "symmetry_number": 6}, "CrH(O)2Cl": {"spin": "singlet", "reacting_bonds": ["Cr–H 1.55 Å, order 0.83"], "charges_e": ["Cr +0.69"], "dipole_D": 0.98, "symmetry_number": 1}, "BH2Cl": {"spin": "singlet", "reacting_bonds": ["B–Cl 1.74 Å, order 1.32"], "charges_e": ["B +0.17"], "dipole_D": 0.64, "symmetry_number": 2}}, "reaction_enthalpy_at_298_K_kJ_mol": {"ωB97M-V": -25.4, "PW6B95-D3(BJ)": -12.3, "PBE0-D3(BJ)": -11.5, "r²SCAN-D4": 6.6, "CCSD(T)": -14.8, "range": "32.0 kJ/mol, 227% of their mean size", "signs": "differ"}, "of_which_zero_point_kJ_mol": 1.1, "reaction_entropy_at_298_K_J_mol_K": 25.4, "ωB97M-V_reaction_free_energy_at_1_bar_kJ_mol": {"100 °C": -34.9, "200 °C": -37.3, "300 °C": -39.7, "400 °C": -42.1}, "paths": [{"whole_spin": "singlet", "tries": 192, "path": "The lowest found. A lower one may exist.", "stages": [{"saddle_between": "the reactants' complex and an intermediate with both the old and the new bonds, by descents in DFT", "imaginary_mode_cm-1": "85i", "enthalpy_over_the_free_reactants_at_298_K_kJ_mol": {"ωB97M-V": -11.5, "PW6B95-D3(BJ)": -17.6, "PBE0-D3(BJ)": -20.7, "r²SCAN-D4": -20.0, "CCSD(T)": -12.5, "range": "9.2 kJ/mol, 56% of their mean size", "signs": "agree"}, "of_which_zero_point_kJ_mol": 10.0, "entropy_at_298_K_J_mol_K": -136.7, "parting": ["Cr–Cl 2.16 Å, order 0.88", "B–H 1.21 Å, order 0.86"], "forming": ["Cr–H 2.43 Å, order 0.10", "B–Cl 2.19 Å, order 0.41"], "charge_on_the_first_reactants_atoms_e": 0.22, "structure_Å": "Cr 0.00 0.00 0.00; Cl -0.01 -0.86 1.93; Cl 1.65 1.30 -0.53; O -1.33 0.66 -0.33; O 0.18 -1.17 -0.96; B 1.01 2.57 1.14; H 1.97 2.43 1.85; H 0.83 3.60 0.55; H 0.02 1.95 1.45"}, {"saddle_between": "an intermediate with both the old and the new bonds and the products' complex, by descents in DFT", "imaginary_mode_cm-1": "110i", "enthalpy_over_the_free_reactants_at_298_K_kJ_mol": {"ωB97M-V": -32.1, "PW6B95-D3(BJ)": -40.3, "PBE0-D3(BJ)": -46.4, "r²SCAN-D4": -39.1, "CCSD(T)": -40.1, "range": "14.3 kJ/mol, 36% of their mean size", "signs": "agree"}, "of_which_zero_point_kJ_mol": 13.2, "entropy_at_298_K_J_mol_K": -153.4, "parting": ["Cr–Cl 2.48 Å, order 0.48", "B–H 1.32 Å, order 0.50"], "forming": ["Cr–H 1.70 Å, order 0.41", "B–Cl 1.86 Å, order 0.90"], "other_bonds_between_the_two": ["Cr–B 2.30 Å, order 0.36"], "charge_on_the_first_reactants_atoms_e": 0.1, "structure_Å": "Cr 0.00 0.00 0.00; Cl 0.19 0.48 2.43; Cl 0.90 1.93 -0.31; O 1.08 -1.07 -0.18; O -0.97 -0.10 -1.19; B -1.41 -0.24 1.80; H -1.92 -1.07 2.49; H -2.08 0.61 1.27; H -0.98 -1.08 0.87"}], "lowest_complexes_found": [{"what": "an intermediate with both the old and the new bonds", "enthalpy_over_the_free_reactants_at_298_K_kJ_mol": {"ωB97M-V": -41.3, "PW6B95-D3(BJ)": -47.7, "PBE0-D3(BJ)": -54.5, "r²SCAN-D4": -46.4, "range": "13.2 kJ/mol, 28% of their mean size", "signs": "agree"}, "entropy_at_298_K_J_mol_K": -143.8, "parting": ["Cr–Cl 2.31 Å, order 0.65", "B–H 1.32 Å, order 0.48"], "forming": ["Cr–H 1.70 Å, order 0.43", "B–Cl 1.88 Å, order 0.80"], "other_bonds_between_the_two": ["Cr–B 2.49 Å, order 0.26"], "charge_on_the_first_reactants_atoms_e": 0.12}]}], "rates": {"°C": [100, 200, 300, 400], "log10_rate_constant_cm3_per_molecule_and_s": {"ωB97M-V": [-12.0, -12.2, -12.3, -12.4], "PW6B95-D3(BJ)": [-11.1, -11.5, -11.7, -11.9], "PBE0-D3(BJ)": [-10.7, -11.2, -11.5, -11.6], "r²SCAN-D4": [-10.8, -11.3, -11.5, -11.7], "CCSD(T)": [-11.9, -12.1, -12.2, -12.3], "range": [1.3, 1.0, 0.8, 0.8]}, "ωB97M-V_log10_chance_per_collision": [-2.8, -3.0, -3.2, -3.3], "ωB97M-V_limited_at_300_°C_by": "a saddle", "ωB97M-V_tunnelling_factor_at_the_highest_saddle": [1.0, 1.0, 1.0, 1.0]}, "doubts": ["Some of these results are doubtful; see the notes after them."], "notes_on_the_results": {"doubts": ["In ωB97X-D3(BJ) CrH(O)2Cl has a singlet form at least 148 kJ/mol lower, in which a new H–O bond has formed and a ligand has left the Cr, so it may not last.", "Its highest saddle lies below the free reactants in electronic energy, where transition-state theory overstates the rate. No barrier was sought on the way into the complex before it."]}, "run_times": ["search over shapes, conformers and spins, with the learned potential OrbMol-v2, 4 runs (4 to 5 atoms): 12 to 19 s each on 4 vCPUs (AMD EPYC).", "ωB97X-D3(BJ) relaxations and vibrations, and single points in four functionals, in PySCF, 4 runs (5 atoms): 128 to 1,545 s each on 8 vCPUs (AMD EPYC, Intel Xeon).", "ωB97X-D3(BJ) relaxations and vibrations, and single points in four functionals, in PySCF, 2 runs (4 atoms): 14 to 18 s each on 4 vCPUs (AMD EPYC).", "search for a reaction's path, with the learned potential OrbMol-v2, 2 runs (9 atoms): 149 to 278 s each on 16 vCPUs (AMD EPYC, Intel Xeon).", "ωB97X-D3(BJ) saddle search and vibrations, and single points in four functionals, in PySCF, 2 runs (9 atoms): 1,204 to 1,527 s each on 8 vCPUs (AMD EPYC, Intel Xeon).", "ωB97X-D3(BJ) relaxation of a complex, in PySCF, 2 runs (9 atoms): 1,380 to 1,737 s each on 8 vCPUs (AMD EPYC, Intel Xeon).", "ωB97X-D3(BJ) relaxation of a complex, its vibrations, and single points in four functionals, in PySCF (9 atoms): 543 s on 8 vCPUs (AMD EPYC).", "CCSD(T) in a triple-zeta basis, and MP2 in that and a quadruple-zeta one, in PySCF, 2 runs (9 atoms): 970 to 2,027 s each on 16 vCPUs (AMD EPYC).", "CCSD(T) in a triple-zeta basis, and MP2 in that and a quadruple-zeta one, in PySCF, 2 runs (5 atoms): 278 to 375 s each on 8 vCPUs (AMD EPYC).", "CCSD(T) in a triple-zeta basis, and MP2 in that and a quadruple-zeta one, in PySCF, 2 runs (4 atoms): 5 to 42 s each on 4 vCPUs (AMD EPYC)."]}